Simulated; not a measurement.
{"formula": "Ba3Ga10GeO20", "space_group": "C2/m", "property": "elastic stiffness", "method": {"name": "r²SCAN, from the stresses under strains of about 1% with the atoms relaxed, at 0 K", "program": "dft", "known_error": "In our tests of r²SCAN on semiconductors and insulators without moments, the bulk modulus was typically 6% from the measured one (167 crystals), and the shear modulus 4%, mostly too high (57)."}, "notes": ["The constants are the independent ones, in Voigt's notation, with x along a and y in the plane of a and b.", "The first three moduli are a polycrystal's, as Hill's means of Reuss's and Voigt's bounds, and they give the sound speeds and the Debye temperature. The hydrostatic bulk modulus is a single crystal's, in the limit of zero pressure. The minimum conductivity is Cahill's estimate of what vibrations alone would carry in the same solid fully disordered, at high temperature, and isn't the crystal's.", "An elastically stable crystal can still have unstable vibrations.", "The remaining notes are on the crystal's structure and ground state.", "The gap in r²SCAN is typically 20 to 30% too narrow, by our tests."], "values": {"bulk_modulus_GPa": 122, "shear_modulus_GPa": 54.5, "young_modulus_GPa": 142, "poisson_ratio": 0.31, "elastically_stable": true, "elastic_constants_GPa": {"C11": 175, "C12": 83.0, "C13": 82.9, "C22": 199, "C23": 99.2, "C33": 197, "C44": 72.7, "C55": 63.9, "C66": 41.1, "C15": 3.5, "C25": 9.9, "C35": -7.4, "C46": 4.5}, "density_g_per_cm3": 5.51, "hydrostatic_bulk_modulus_GPa": 121, "bulk_modulus_bounds_GPa": [121, 122], "shear_modulus_bounds_GPa": [53.0, 56.0], "universal_anisotropy_index": 0.29, "bulk_over_shear_modulus": 2.24, "young_moduli_along_x_y_z_GPa": [129, 135, 134], "linear_compressibilities_along_x_y_z_per_TPa": [3.44, 2.41, 2.4], "longitudinal_sound_speed_km_per_s": 5.94, "transverse_sound_speed_km_per_s": 3.14, "mean_sound_speed_km_per_s": 3.52, "debye_temperature_K": 442, "minimum_lattice_thermal_conductivity_W_per_m_K": 1.2}, "structure": {"cell": {"a": 15.949, "b": 11.693, "c": 5.088, "beta": 107.54}, "sites": [["Ba", "2a", 0, 0, 0], ["Ba", "4i", 0.281, 0, 0.2581], ["Ga", "4h", 0, 0.367, 0.5], ["Ga", "8j", 0.1371, 0.289, 0.1662], ["Ga", "8j", 0.1458, 0.1382, 0.6607], ["Ge", "2b", 0, 0.5, 0], ["O", "4i", 0.098, 0, 0.5259], ["O", "4i", 0.4375, 0, 0.625], ["O", "8j", 0.0696, 0.3851, 0.8954], ["O", "8j", 0.0843, 0.2567, 0.4394], ["O", "8j", 0.1408, 0.1473, 0.0165], ["O", "8j", 0.2388, 0.3653, 0.3264]], "relaxed_in": "r²SCAN", "starting_structure": "a guess, made by putting other elements into another crystal's structure, and relaxing or resizing it with learned potentials"}, "ground_state": {"method": "r²SCAN", "program": "dft", "energy_above_hull_meV_per_atom": 0, "magnetic_order": "none"}, "run_times": {"this_property": ["r²SCAN relaxation in a fixed cell for the elastic constants, 9 runs (34 atoms, 45 k-points): from 17 s (2 steps) to 58 s (6 steps) on 16 vCPUs, summing to 5.3 min."]}}